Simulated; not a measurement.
{"formula": "Mg(AsF6)2", "space_group": "P-1", "property": "orbital make-up of the electronic states", "method": {"name": "r²SCAN+rVV10, with Löwdin's projections of the states", "program": "our DFT code", "known_error": "In our tests on 61 crystals, our DFT code and VASP agreed within 0.05 eV on a centre and 1 point on a share nine times in ten, but another choice of orbitals often changes a share by 10 to 60% of itself, and typically moves a centre by 0.1 eV, or by 0.3 for an early metal's d and 0.7 for a metal's p."}, "notes": ["Our DFT code projects the states on free atoms' orbitals, made orthogonal by Löwdin's method, and our own script averages over energy, so counts and shares are approximate.", "A shell's centre is the mean energy of the middle 80% of its filled states, over all its element's atoms, and its marks are the means around their 10% and 90% points. Its count includes its share of the bonds, so a formally empty shell has one too.", "What a shell has below the lowest energy that is counted, as in the 2s bands of N, O and F, is left out, so its count can be short.", "Energies are from the valence-band top, and states are counted down to −12 eV, or −17 for As 4s. A shell may have gaps between its marks, so its centre is a mean and needn't be a level. Weight in a distant band can pull a mark far out, and the centre too.", "The shares of the highest filled and the lowest empty state are means over any states that are degenerate with them. Those within 0.3 eV can differ, since a flatter band nearby can outweigh that state.", "The rest of the states lies in shells that aren't named, such as most elements' outer s, or in no orbital, as between the atoms. Most metals' empty p shells aren't projected on, so their neighbours' counts and shares take in part of that weight.", "The remaining notes are on the crystal's structure and ground state.", "The gap of a halide in r²SCAN+rVV10 is typically 25 to 35% too narrow, by our tests."], "values": {"filled_shells": {"As 4s": {"electrons_per_atom": 0.6, "centre_eV": -8.54, "lower_mark_eV": -8.7, "upper_mark_eV": -8.0}, "As 4p": {"electrons_per_atom": 0.9, "centre_eV": -4.71, "lower_mark_eV": -5.1, "upper_mark_eV": -3.0}, "F 2p": {"electrons_per_atom": 5.6, "centre_eV": -1.87, "lower_mark_eV": -5.0, "upper_mark_eV": -0.2}}, "shares_within_0.3_eV_of_the_valence_band_top_percent": {"F 2p": 100}, "shares_within_0.3_eV_of_the_conduction_band_bottom_percent": {"As 4s": 42, "F 2p": 34, "As 4p": 1, "the rest": 23}, "shares_of_the_highest_filled_state_percent": {"F 2p": 100}, "shares_of_the_lowest_empty_state_percent": {"As 4s": 41, "F 2p": 31, "As 4p": 1, "the rest": 27}}, "structure": {"cell": {"a": 4.818, "b": 5.165, "c": 8.346, "alpha": 74.37, "beta": 89.49, "gamma": 62.41}, "sites": [["Mg", "1a", 0, 0, 0], ["As", "2i", 0.2638, 0.5054, 0.7395], ["F", "2i", 0.0197, 0.2743, 0.427], ["F", "2i", 0.0168, 0.7229, 0.8689], ["F", "2i", 0.0825, 0.2668, 0.8056], ["F", "2i", 0.4407, 0.7292, 0.7091], ["F", "2i", 0.4651, 0.7361, 0.0679], ["F", "2i", 0.4865, 0.7393, 0.3595]], "relaxed_in": "r²SCAN+rVV10", "starting_structure": "a guess, made by putting other elements into another crystal's structure, and relaxing or resizing it with learned potentials"}, "ground_state": {"method": "r²SCAN+rVV10", "program": "our DFT code", "energy_above_hull_meV_per_atom": 0, "magnetic_order": "none"}, "run_times": {"this_property": ["Our DFT code, r²SCAN+rVV10 single point with density of states (15 atoms, 144 k-points, 1,183-point k-mesh for the density of states): 42 s on 16 vCPUs (AMD EPYC)."]}}